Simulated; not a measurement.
{"material": "Fd-3m LaNi₂(111) on P6₃/mmc BN(0001)", "family": "metals on semiconductors and insulators", "design": {"substrate": "BN", "film": "LaNi2", "fit": 1}, "method": "One abrupt interface between two stoichiometric slabs in vacuum, at 0 K, with the film strained to the substrate. Indices are on the axes of each space group's standard setting. Each crystal was relaxed beforehand in r²SCAN+rVV10 in VASP. The learned potential PET-MAD ranked its faces and endings, and with D3 chose the arrangement, and but for magnetic metals and some other magnets set the film's thinning and inner displacements and each slab's far face, which DFT holds as they are. r²SCAN+rVV10 in our DFT code (PAW, 480 eV, dipole correction) relaxed up to 6 Å on each side of the interface, and the same atoms of each slab alone, for up to three pairs of endings. The values are those of the pair with the highest work of separation less the cost of its two cuts, which is the potential's less what the bare slabs gain in DFT. Band edges are those of the unstrained bulk crystals in HSE06, plus any spin–orbit shift from r²SCAN in VASP, lined up by the atoms' potentials in each slab's middle, and followed to the interface along any field there.", "check_against_measurements": {"summary": "The barriers were compared with published measurements on 249 pairs, whatever face was measured and with a pair's two barriers related by its measured gap, and were 0.45 eV off for electrons and 0.53 for holes (root mean square), with the largest misses on wide gaps. Their differences between two substrates under one metal beat predicting none, though for electrons only narrowly without the gaps of over 5 eV, but those between two metals on one substrate didn't: they were 0.44 eV off against 0.38, though 70% of those measured at 0.2 eV or more had the right sign. The works were compared with those of 62 pairs, mostly from liquid drops on ceramics or glass and then raised by 28% (the median by which the solid metals' calculated surface energies exceed their liquids' measured surface tensions), and were 0.76 J/m² too high on average, most of all on nitrides, SiC and diamond, and their differences were worse than predicting none (1.04 against 0.54 J/m²). The dipole is unchecked. Where two metals' barriers were calculated to differ by 0.65 eV or more, the measured difference was typically a third of that, so a ranking of metals is the calculation's, and may not hold in real contacts. The 25 electron barriers that were calculated at 0.6 eV or less, with 1.5 eV or more for holes, were 0.5 eV too low on average. About a fifth of the library was added after this comparison: most of its magnets, ordered alloys and semimetals, every crystal of over 24 atoms, and those with Pr, Nd or a noble gas. Eleven electron barriers with those metals, seven of them Cr's, were then 0.77 eV off, or 0.43 without Cr on BN, which was 2.2 eV too low. Three more were stopped unfinished.", "properties": {"electron barrier": {"bar": "missed, with an error in a change of substrate of 0.63 eV, against a bar of 0.40 and 1.31 for predicting no change", "least_change_taken_as_resolved": "0.65 eV"}, "hole barrier": {"bar": "missed, with an error in a change of substrate of 0.80 eV, against a bar of 0.40 and 1.71 for predicting no change", "least_change_taken_as_resolved": "0.8 eV"}}, "failed": {"a barrier's change between two metals on one substrate": "an error of 0.44 eV, against a bar of 0.40 and 0.38 for predicting no change", "work of separation": "an error in a change of 1.04 J/m², against a bar of 0.45 and 0.54 for predicting no change"}}, "known_limit": "Against measurements of liquid metals on crystals with a gap, this method's works of separation did worse than predicting no change. They are those of ideal, clean faces, and can be many times the measured ones, above all on diamond, SiC and nitrides.", "warnings": ["Nothing tests how far the two crystals would react in time, or whether this interface could be grown. Other faces, endings or oxygen contents can give very different values."], "substrate": {"formula": "BN", "space_group": "P6_3/mmc", "lattice_lengths_A": [2.502, 2.502, 6.471], "face": "(0001)", "cells_in_the_ending": 1, "outer_planes_before_relaxing": "BN, BN at 3.2 Å", "on_the_relaxed_bare_face": "each element's outermost atom lies at a depth of 0.0 Å for B and 0.0 Å for N", "hse06_gap_eV": 5.52, "r2scan_rvv10_gap_without_spin_orbit_coupling_eV": 4.72, "spin_orbit_coupling_included": false, "bare_ionisation_energy_eV": 6.59, "bare_electron_affinity_eV": 1.07}, "film": {"formula": "LaNi2", "space_group": "Fd-3m", "lattice_lengths_A": [7.277, 7.277, 7.277], "face": "(111)", "cells_in_the_ending": 1, "outer_planes_before_relaxing": "Ni, La at 0.5 Å, Ni₃ at 2.1 Å", "on_the_relaxed_bare_face": "each element's outermost atom lies at a depth of 0.0 Å for La and 0.2 Å for Ni", "note": "The lattice lengths are the unstrained crystal's, and the bare levels the strained film's.", "bare_work_function_eV": 3.39}, "fit": "1 cell of LaNi₂(111) on 4 of BN(0001), with [1-10] along [11-20], in 21.7 Å² and 66 atoms; the film is strained by −2.7% and −2.7% in the plane and +3.1% along its normal", "values": {"electron_barrier_eV": 1.49, "hole_barrier_eV": 4.03, "work_of_separation_J_per_m2": 0.61, "shortest_distance_across_A": 2.07, "interface_dipole_eV": 0.84}, "standard_errors": {}, "definitions": {"electron_barrier_eV": "The substrate's conduction edge less the Fermi level.", "hole_barrier_eV": "The Fermi level less the substrate's valence edge.", "work_of_separation_J_per_m2": "The energy to part the interface into two relaxed slabs, with the film still strained.", "shortest_distance_across_A": "The shortest distance between an atom of the substrate and one of the film.", "interface_dipole_eV": "How far joining raises the film's levels against the substrate's, from where a common vacuum level puts them."}, "search": ["the learned potential PET-MAD, with D3's dispersion, relaxed 32 placings of 2 pairs of endings, and has a work of separation of 0.81 J/m² for this one", "BN ends, before relaxing and in one cell of its face, in BN, BN at 3.2 Å", "LaNi₂ ends, before relaxing and in one cell of its face, in Ni, La at 0.5 Å, Ni₃ at 2.1 Å"], "other_endings": ["in the same DFT with LaNi₂ ending in La, Ni₃ at 1.6 Å, which ranks 0.24 J/m² behind: electron barrier 0.51 eV, hole barrier 5.01 eV, dipole +0.96 eV and work of separation 0.37 J/m², with a bare work function of 2.53 eV for LaNi₂ and La–N nearest across (its joined cell's furthest atom, of La, moved 0.51 Å)"], "bonding": "shortest distance across 2.07 Å (Ni–N, the film's atom first); contacts within 1.17 times their covalent radii and 0.7 Å of both atoms' shortest: Ni–N 4.6 per nm² at 2.07 Å, La–B 4.6 per nm² at 2.65 Å, La–N 13.8 per nm² at 2.88–2.89 Å", "structure": {"cell_A": [[5.005, 0.0, 0.0], [-2.502, 4.334, 0.0], [0.0, 0.0, 44.8]], "symbols": "B N B N B N B N B N B N B N B N B N B N B N B N B N B N B N B N B N B N B N B N B N B N B N B N La Ni Ni Ni La Ni La Ni Ni Ni La Ni La Ni Ni Ni La Ni", "substrate_atoms": 48, "positions_from_the_learned_potential_A": [[0.02, 1.44, 6.98], [1.27, 0.72, 6.98], [1.24, 0.71, 10.3], [-0.01, 1.44, 10.3], [0.0, 1.44, 13.67], [1.25, 0.72, 13.67], [1.25, 0.72, 16.91], [0.0, 1.44, 16.91], [-0.0, 1.45, 20.23], [1.25, 0.73, 20.24], [1.22, 0.72, 23.66], [-0.02, 1.45, 23.54], [-1.23, 3.61, 6.98], [0.02, 2.89, 6.98], [-0.01, 2.88, 10.3], [-1.26, 3.6, 10.3], [-1.25, 3.61, 13.67], [0.0, 2.89, 13.67], [0.0, 2.89, 16.91], [-1.25, 3.61, 16.91], [-1.26, 3.62, 20.24], [-0.0, 2.89, 20.25], [-0.02, 2.89, 23.4], [-1.27, 3.6, 23.54], [2.52, 1.44, 6.98], [3.77, 0.72, 6.98], [3.74, 0.71, 10.3], [2.49, 1.44, 10.3], [2.5, 1.44, 13.67], [3.75, 0.72, 13.67], [3.75, 0.72, 16.91], [2.5, 1.44, 16.91], [2.5, 1.45, 20.24], [3.75, 0.73, 20.24], [3.73, 0.72, 23.66], [2.48, 1.44, 23.61], [1.27, 3.61, 6.98], [2.52, 2.89, 6.98], [2.49, 2.88, 10.3], [1.24, 3.6, 10.3], [1.25, 3.61, 13.67], [2.5, 2.89, 13.67], [2.5, 2.89, 16.91], [1.25, 3.61, 16.91], [1.25, 3.62, 20.23], [2.5, 2.89, 20.24], [2.48, 2.89, 23.66], [1.22, 3.6, 23.54], [4.99, 0.01, 37.82], [-1.25, 2.17, 36.25], [-0.0, 4.32, 36.24], [1.23, 2.17, 36.25], [2.49, 4.33, 34.67], [-0.01, 2.88, 34.05], [2.49, 1.43, 33.53], [1.24, 3.6, 31.95], [-0.02, 1.44, 31.94], [-1.27, 3.61, 31.94], [2.48, 1.44, 30.35], [2.48, 4.33, 29.81], [-0.02, 2.89, 29.23], [1.22, 0.71, 27.66], [2.48, 2.89, 27.66], [3.74, 0.71, 27.66], [-0.02, 2.88, 26.01], [2.48, 1.44, 25.65]], "relaxed_positions_A": [[0.02, 1.44, 6.98], [1.27, 0.72, 6.98], [1.24, 0.71, 10.3], [-0.01, 1.44, 10.3], [0.0, 1.44, 13.67], [1.25, 0.72, 13.67], [1.25, 0.72, 16.91], [0.0, 1.44, 16.91], [-0.01, 1.45, 20.23], [1.25, 0.72, 20.23], [1.22, 0.72, 23.6], [-0.03, 1.45, 23.47], [-1.23, 3.61, 6.98], [0.02, 2.89, 6.98], [-0.01, 2.88, 10.3], [-1.26, 3.6, 10.3], [-1.25, 3.61, 13.67], [0.0, 2.89, 13.67], [0.0, 2.89, 16.91], [-1.25, 3.61, 16.91], [-1.26, 3.61, 20.23], [-0.01, 2.89, 20.23], [-0.02, 2.89, 23.32], [-1.27, 3.61, 23.47], [2.52, 1.44, 6.98], [3.77, 0.72, 6.98], [3.74, 0.71, 10.3], [2.49, 1.44, 10.3], [2.5, 1.44, 13.67], [3.75, 0.72, 13.67], [3.75, 0.72, 16.91], [2.5, 1.44, 16.91], [2.5, 1.45, 20.23], [3.75, 0.72, 20.23], [3.73, 0.72, 23.62], [2.48, 1.44, 23.59], [1.27, 3.61, 6.98], [2.52, 2.89, 6.98], [2.49, 2.88, 10.3], [1.24, 3.6, 10.3], [1.25, 3.61, 13.67], [2.5, 2.89, 13.67], [2.5, 2.89, 16.91], [1.25, 3.61, 16.91], [1.25, 3.61, 20.23], [2.5, 2.89, 20.23], [2.48, 2.89, 23.6], [1.22, 3.61, 23.47], [5.0, 0.0, 37.84], [-1.24, 2.16, 36.27], [0.01, 4.31, 36.26], [1.24, 2.16, 36.27], [2.51, 4.32, 34.69], [0.0, 2.87, 34.08], [2.5, 1.43, 33.55], [1.25, 3.59, 31.97], [-0.0, 1.43, 31.96], [-1.26, 3.6, 31.96], [2.5, 1.43, 30.37], [2.49, 4.32, 29.83], [-0.02, 2.89, 29.21], [1.22, 0.71, 27.66], [2.48, 2.9, 27.66], [3.76, 0.7, 27.65], [-0.02, 2.88, 25.97], [2.5, 1.43, 25.66]], "largest_force_eV_per_A": 0.022}, "run_times": ["structure search with the learned potential PET-MAD and D3 (66 atoms): 228 s on 16 vCPUs (AMD EPYC).", "r²SCAN+rVV10 potentials and edges of a bulk crystal in our DFT code (4 atoms): 3 s on 16 vCPUs (AMD EPYC).", "HSE06 band edges of a bulk crystal in our DFT code (4 atoms): 4 s on 16 vCPUs (AMD EPYC).", "r²SCAN+rVV10 relaxation of a slab in our DFT code, 3 runs (18 to 66 atoms): 107 to 389 s each on 16 vCPUs (Intel Xeon).", "r²SCAN+rVV10 single point of a slab in our DFT code, 3 runs (18 to 66 atoms): 119 to 489 s each on 16 vCPUs (Intel Xeon).", "r²SCAN+rVV10 relaxation of a slab in our DFT code, 2 runs (48 to 66 atoms): 36 to 274 s each on 16 vCPUs (AMD EPYC, Intel Xeon).", "r²SCAN+rVV10 single point of a slab in our DFT code, 2 runs (48 to 66 atoms): 62 to 225 s each on 16 vCPUs (Intel Xeon)."]}